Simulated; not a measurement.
{"formula": "Co2Ta9Se6", "space_group": "P-62m", "property": "orbital make-up of the electronic states", "method": {"name": "r²SCAN, with Löwdin's projections of the states", "program": "our DFT code", "known_error": "In our tests on 61 crystals, our DFT code and VASP agreed within 0.05 eV on a centre and 1 point on a share nine times in ten, but another choice of orbitals often changes a share by 10 to 60% of itself, and typically moves a centre by 0.1 eV, or by 0.3 for an early metal's d and 0.7 for a metal's p."}, "notes": ["Our DFT code projects the states on free atoms' orbitals, made orthogonal by Löwdin's method, and our own script averages over energy, so counts and shares are approximate.", "A shell's centre is the mean energy of the middle 80% of its filled states, over all its element's atoms, and its marks are the means around their 10% and 90% points. Its count includes its share of the bonds, so a formally empty shell has one too.", "Energies are from the Fermi level, and states are counted down to −12 eV, or −17 for Ta 5d and Se 4p. A shell may have gaps between its marks, so its centre is a mean and needn't be a level. Weight in a distant band can pull a mark far out, and the centre too.", "Densities of states are of both spins, and are converged to about 5%, except beside narrow peaks and in dips. Those at the Fermi level are averaged over about 0.1 eV, so beside a steep edge they take in its tail.", "The rest of the states lies in shells that aren't named, such as most elements' outer s, or in no orbital, as between the atoms. Most metals' empty p shells aren't projected on, so their neighbours' counts and shares take in part of that weight.", "These states are calculated without spin–orbit coupling, which would split Se 4p and Ta 5d.", "The remaining notes are on the crystal's structure and ground state.", "r²SCAN can give a metal moments that are too large, or that the real one lacks, and can choose the wrong order."], "structure": {"cell": {"a": 10.431, "c": 3.433}, "sites": [["Co", "2c", "1/3", "2/3", 0], ["Ta", "3f", 0.456, 0, 0], ["Ta", "6k", 0.2054, 0.732, 0.5], ["Se", "3f", 0.7105, 0, 0], ["Se", "3g", 0.2643, 0, 0.5]], "relaxed_in": "r²SCAN", "starting_structure": "a guess, made by putting other elements into another crystal's structure, and relaxing or resizing it with learned potentials"}, "values": {"filled_shells": {"Co 3d": {"electrons_per_atom": 7.7, "centre_eV": -2.82, "lower_mark_eV": -4.1, "upper_mark_eV": -1.1}, "Ta 5d": {"electrons_per_atom": 4.0, "centre_eV": -2.91, "lower_mark_eV": -6.5, "upper_mark_eV": -0.7}, "Se 4p": {"electrons_per_atom": 4.4, "centre_eV": -4.71, "lower_mark_eV": -6.9, "upper_mark_eV": -2.1}}, "states_at_the_fermi_level_per_eV_per_atom": 0.42, "mean_states_per_eV_per_atom_in_ranges_from_the_fermi_level": {"−1.5 to 0 eV": 0.54, "−0.3 to 0 eV": 0.37, "0 to 0.3 eV": 0.46, "0 to 1.5 eV": 0.57}, "shares_at_the_fermi_level_percent": {"Ta 5d": 69, "Co 3d": 19, "Se 4p": 6, "the rest": 5}, "states_at_the_fermi_level_per_eV_per_atom_of_its_element": {"Co 3d": 0.69, "Ta 5d": 0.55, "Se 4p": 0.07}}, "ground_state": {"method": "r²SCAN", "program": "our DFT code", "energy_above_hull_meV_per_atom": 16, "magnetic_order": "antiferromagnetic"}, "notes_on_the_results": {"notes": ["Within 1.5 eV of the Fermi level the density of states, per eV and atom and averaged over about 0.1 eV, is highest (1.04) at the lower end of that range. Within 1.5 eV of the Fermi level it is lowest (0.28) at −0.85 eV."]}, "run_times": {"this_property": ["Our DFT code, r²SCAN single point with density of states (34 atoms, 80 k-points, 640-point k-mesh for the density of states, spin-polarised): 6.6 min on 16 vCPUs (AMD EPYC)."]}}